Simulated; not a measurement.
{"material": "Fm-3m CoSi₂(110) on Pnma SrTa₂O₆(001)", "family": "metals on semiconductors and insulators", "design": {"substrate": "SrTa2O6", "film": "CoSi2", "fit": 1}, "method": "One abrupt interface between two stoichiometric slabs in vacuum, at 0 K, with the film strained to the substrate. Indices are on the axes of each space group's standard setting. Each crystal was relaxed beforehand in r²SCAN+rVV10 in VASP. The learned potential PET-MAD ranked its faces and endings, and with D3 chose the arrangement, and but for magnetic metals and some other magnets set the film's thinning and inner displacements and each slab's far face, which DFT holds as they are. r²SCAN+rVV10 in our DFT code (PAW, 480 eV, dipole correction) relaxed up to 6 Å on each side of the interface, and the same atoms of each slab alone, for up to three pairs of endings. The values are those of the pair with the highest work of separation less the cost of its two cuts, which is the potential's less what the bare slabs gain in DFT. Band edges are those of the unstrained bulk crystals in HSE06, plus any spin–orbit shift from r²SCAN in VASP, lined up by the atoms' potentials in each slab's middle, and followed to the interface along any field there.", "check_against_measurements": {"summary": "The barriers were compared with published measurements on 249 pairs, whatever face was measured and with a pair's two barriers related by its measured gap, and were 0.45 eV off for electrons and 0.53 for holes (root mean square), with the largest misses on wide gaps. Their differences between two substrates under one metal beat predicting none, though for electrons only narrowly without the gaps of over 5 eV, but those between two metals on one substrate didn't: they were 0.44 eV off against 0.38, though 70% of those measured at 0.2 eV or more had the right sign. The works were compared with those of 62 pairs, mostly from liquid drops on ceramics or glass and then raised by 28% (the median by which the solid metals' calculated surface energies exceed their liquids' measured surface tensions), and were 0.76 J/m² too high on average, most of all on nitrides, SiC and diamond, and their differences were worse than predicting none (1.04 against 0.54 J/m²). The dipole is unchecked. Where two metals' barriers were calculated to differ by 0.65 eV or more, the measured difference was typically a third of that, so a ranking of metals is the calculation's, and may not hold in real contacts. The 25 electron barriers that were calculated at 0.6 eV or less, with 1.5 eV or more for holes, were 0.5 eV too low on average. About a fifth of the library was added after this comparison: most of its magnets, ordered alloys and semimetals, every crystal of over 24 atoms, and those with Pr, Nd or a noble gas. Eleven electron barriers with those metals, seven of them Cr's, were then 0.77 eV off, or 0.43 without Cr on BN, which was 2.2 eV too low. Three more were stopped unfinished.", "properties": {"electron barrier": {"bar": "missed, with an error in a change of substrate of 0.63 eV, against a bar of 0.40 and 1.31 for predicting no change", "least_change_taken_as_resolved": "0.65 eV"}, "hole barrier": {"bar": "missed, with an error in a change of substrate of 0.80 eV, against a bar of 0.40 and 1.71 for predicting no change", "least_change_taken_as_resolved": "0.8 eV"}}, "failed": {"a barrier's change between two metals on one substrate": "an error of 0.44 eV, against a bar of 0.40 and 0.38 for predicting no change", "work of separation": "an error in a change of 1.04 J/m², against a bar of 0.45 and 0.54 for predicting no change"}}, "known_limit": "Against measurements of liquid metals on crystals with a gap, this method's works of separation did worse than predicting no change. They are those of ideal, clean faces, and can be many times the measured ones, above all on diamond, SiC and nitrides.", "warnings": ["Only those faces of SrTa₂O₆ that have small cells were tried, so it may have one of lower energy.", "Nothing tests how far the two crystals would react in time, or whether this interface could be grown. Other faces, endings or oxygen contents can give very different values."], "substrate": {"formula": "SrTa2O6", "space_group": "Pnma", "lattice_lengths_A": [11.004, 7.622, 5.608], "face": "(001)", "cells_in_the_ending": 1, "outer_planes_before_relaxing": "O₂, O₃ at 0.4 Å, SrTa₂O at 1.0 Å, SrTa₂O at 1.4 Å", "on_the_relaxed_bare_face": "each element's outermost atom lies at a depth of 0.0 Å for O, 1.0 Å for Ta and 1.1 Å for Sr", "hse06_gap_eV": 4.8, "r2scan_rvv10_gap_without_spin_orbit_coupling_eV": 3.81, "spin_orbit_coupling_included": true, "bare_ionisation_energy_eV": 7.7, "bare_electron_affinity_eV": 2.9}, "film": {"formula": "CoSi2", "space_group": "Fm-3m", "lattice_lengths_A": [5.308, 5.308, 5.308], "face": "(110)", "cells_in_the_ending": 1, "outer_planes_before_relaxing": "CoSi₂, CoSi₂ at 1.9 Å", "on_the_relaxed_bare_face": "each element's outermost atom lies at a depth of 0.0 Å for Co and 0.1 Å for Si", "note": "The lattice lengths are the unstrained crystal's, and the bare levels the strained film's.", "bare_work_function_eV": 4.97}, "fit": "4 cells of CoSi₂(110) on 1 of SrTa₂O₆(001), with [1-10] along [010], in 83.9 Å² and 210 atoms; the film is strained by +3.7% and +1.5% in the plane and −2.9% along its normal", "values": {"electron_barrier_eV": 0.57, "hole_barrier_eV": 4.23, "work_of_separation_J_per_m2": 1.52, "shortest_distance_across_A": 1.69, "interface_dipole_eV": 1.5}, "standard_errors": {}, "definitions": {"electron_barrier_eV": "The substrate's conduction edge less the Fermi level.", "hole_barrier_eV": "The Fermi level less the substrate's valence edge.", "work_of_separation_J_per_m2": "The energy to part the interface into two relaxed slabs, with the film still strained.", "shortest_distance_across_A": "The shortest distance between an atom of the substrate and one of the film.", "interface_dipole_eV": "How far joining raises the film's levels against the substrate's, from where a common vacuum level puts them."}, "search": ["the learned potential PET-MAD, with D3's dispersion, relaxed 32 placings, and has a work of separation of 1.54 J/m² for this one", "SrTa₂O₆ ends, before relaxing and in one cell of its face, in O₂, O₃ at 0.4 Å, SrTa₂O at 1.0 Å, SrTa₂O at 1.4 Å", "CoSi₂ ends, before relaxing and in one cell of its face, in CoSi₂, CoSi₂ at 1.9 Å"], "other_endings": [], "bonding": "shortest distance across 1.69 Å (Si–O, the film's atom first); contacts within 1.17 times their covalent radii and 0.7 Å of both atoms' shortest: Si–O 4.8 per nm² at 1.69–1.70 Å, Co–O 1.2 per nm² at 1.95 Å, Si–Ta 2.4 per nm² at 2.62 Å, Co–Ta 2.4 per nm² at 2.99 Å, Co–Sr 2.4 per nm² at 3.13–3.19 Å, Si–Sr 2.4 per nm² at 3.28 Å", "structure": {"cell_A": [[7.622, 0.0, 0.0], [0.0, 11.004, 0.0], [0.0, 0.0, 44.8]], "symbols": "O O O O O Sr Ta Ta O O Ta Ta Sr O O O O O O O O O O Sr Ta Ta O O Ta Ta Sr O O O O O O O O O O Sr Ta Ta O O Ta Ta Sr O O O O O O O O O O Sr Ta Ta O O Ta Ta Sr O O O O O O O O O O Sr Ta Ta O O Ta Ta Sr O O O O O O O O O O Sr Ta Ta O O Ta Ta Sr O O O O O O O O O O Sr Ta Ta O O Ta Ta Sr O O O O O Co Si Si Co Si Si Co Si Si Co Si Si Co Si Si Co Si Si Co Si Si Co Si Si Co Si Si Co Si Si Co Si Si Co Si Si Co Si Si Co Si Si Co Si Si Co Si Si Co Si Si Co Si Si Co Si Si Co Si Si Co Si Si Co Si Si Co Si Si Co Si Si Co Si Si Co Si Si Co Si Si Co Si Si", "substrate_atoms": 126, "positions_from_the_learned_potential_A": [[7.49, 0.22, 6.71], [3.93, 0.22, 6.71], [1.91, 9.26, 7.02], [3.98, 3.35, 7.16], [7.45, 3.35, 7.16], [1.91, 5.9, 7.87], [0.06, 9.56, 7.68], [3.75, 9.56, 7.68], [1.9, 1.53, 8.05], [5.72, 9.22, 7.55], [7.61, 1.73, 7.94], [3.83, 1.73, 7.94], [5.72, 4.84, 8.15], [3.55, 7.7, 8.5], [0.26, 7.7, 8.5], [5.71, 1.45, 8.51], [0.22, 10.49, 9.22], [3.59, 10.49, 9.23], [0.26, 5.18, 9.41], [3.55, 5.18, 9.41], [5.72, 6.85, 9.86], [3.57, 2.3, 9.91], [0.24, 2.3, 9.91], [5.72, 10.75, 10.48], [7.58, 7.1, 10.39], [3.86, 7.09, 10.39], [5.72, 3.94, 10.51], [1.91, 7.1, 10.68], [0.03, 3.92, 10.87], [3.78, 3.92, 10.87], [1.9, 0.52, 10.79], [4.2, 8.65, 11.43], [7.24, 8.65, 11.43], [1.91, 4.04, 11.44], [7.39, 5.79, 11.85], [4.05, 5.79, 11.86], [7.36, 0.27, 12.23], [4.08, 0.27, 12.23], [1.91, 9.58, 12.66], [4.19, 3.16, 12.67], [7.24, 3.16, 12.67], [1.91, 5.94, 13.24], [0.03, 9.44, 13.24], [3.78, 9.44, 13.24], [1.91, 1.62, 13.27], [5.72, 9.39, 13.63], [7.59, 1.57, 13.66], [3.84, 1.57, 13.66], [5.72, 5.07, 13.67], [3.43, 7.84, 14.23], [0.38, 7.84, 14.23], [5.72, 1.43, 14.24], [0.26, 10.74, 14.68], [3.55, 10.74, 14.68], [0.26, 5.24, 15.03], [3.55, 5.24, 15.03], [5.72, 6.93, 15.47], [3.43, 2.34, 15.47], [0.38, 2.34, 15.47], [5.72, 10.57, 16.04], [7.59, 7.07, 16.04], [3.84, 7.07, 16.04], [5.72, 3.89, 16.07], [1.91, 7.12, 16.44], [0.03, 3.93, 16.47], [3.78, 3.93, 16.47], [1.91, 0.44, 16.47], [4.19, 8.66, 17.04], [7.24, 8.66, 17.04], [1.91, 4.07, 17.05], [7.36, 5.77, 17.48], [4.08, 5.77, 17.48], [7.36, 0.27, 17.84], [4.08, 0.27, 17.84], [1.91, 9.58, 18.27], [4.19, 3.16, 18.28], [7.24, 3.16, 18.28], [1.91, 5.94, 18.85], [0.03, 9.44, 18.85], [3.78, 9.44, 18.85], [1.91, 1.62, 18.88], [5.72, 9.39, 19.24], [7.59, 1.57, 19.27], [3.84, 1.57, 19.27], [5.72, 5.07, 19.27], [3.43, 7.84, 19.84], [0.38, 7.84, 19.84], [5.72, 1.43, 19.85], [0.26, 10.74, 20.28], [3.55, 10.74, 20.28], [0.26, 5.21, 20.67], [3.55, 5.21, 20.67], [5.72, 6.87, 21.1], [3.44, 2.36, 21.12], [0.36, 2.36, 21.12], [5.72, 10.65, 21.66], [7.61, 7.05, 21.63], [3.85, 7.04, 21.62], [5.71, 3.93, 21.85], [1.91, 7.08, 22.03], [0.05, 3.93, 22.13], [3.76, 3.93, 22.13], [1.91, 0.45, 22.01], [4.16, 8.7, 22.52], [7.27, 8.7, 22.52], [1.9, 4.1, 22.72], [7.39, 5.82, 23.16], [4.04, 5.82, 23.16], [7.53, 0.33, 23.48], [3.9, 0.33, 23.48], [1.91, 9.4, 23.82], [4.12, 3.17, 23.96], [7.3, 3.17, 23.96], [1.91, 6.25, 24.5], [0.0, 9.48, 24.3], [3.81, 9.48, 24.3], [1.91, 1.61, 25.02], [5.72, 9.41, 24.5], [7.58, 1.64, 25.05], [3.85, 1.64, 25.06], [5.71, 4.94, 24.82], [3.57, 8.07, 25.62], [0.25, 8.07, 25.63], [5.72, 1.18, 25.23], [0.21, 10.67, 25.86], [3.6, 10.67, 25.87], [5.71, 6.79, 38.09], [7.62, 5.55, 38.06], [7.62, 2.52, 38.05], [7.62, 4.03, 36.36], [5.71, 2.7, 36.34], [5.71, 5.37, 36.34], [5.71, 6.78, 34.51], [7.62, 5.45, 34.51], [7.62, 2.62, 34.51], [7.62, 4.03, 32.7], [5.71, 2.7, 32.7], [5.71, 5.36, 32.7], [5.71, 6.89, 30.8], [7.61, 5.59, 30.97], [7.62, 2.46, 30.99], [7.61, 3.96, 29.35], [5.72, 2.66, 29.16], [5.72, 5.21, 29.25], [5.71, 6.66, 27.63], [7.62, 5.42, 27.5], [7.6, 2.95, 27.37], [5.71, 1.28, 38.09], [7.62, 0.04, 38.06], [7.62, 8.03, 38.05], [7.62, 9.54, 36.36], [5.71, 8.2, 36.34], [5.71, 10.87, 36.34], [5.71, 1.28, 34.51], [7.62, 10.95, 34.51], [7.62, 8.12, 34.51], [7.62, 9.53, 32.7], [5.71, 8.2, 32.7], [5.71, 10.87, 32.7], [5.71, 1.21, 30.89], [7.62, 10.9, 30.89], [7.62, 8.23, 30.83], [0.0, 9.67, 28.93], [5.71, 8.39, 28.99], [5.72, 10.99, 28.98], [5.72, 1.6, 27.12], [0.05, 0.23, 27.42], [0.02, 7.89, 27.31], [1.9, 6.79, 38.09], [3.81, 5.55, 38.06], [3.81, 2.52, 38.05], [3.81, 4.03, 36.36], [1.9, 2.7, 36.34], [1.9, 5.37, 36.34], [1.9, 6.78, 34.51], [3.81, 5.45, 34.51], [3.81, 2.62, 34.51], [3.81, 4.03, 32.7], [1.9, 2.7, 32.7], [1.9, 5.36, 32.7], [1.9, 6.88, 30.8], [3.82, 5.59, 30.97], [3.81, 2.46, 30.99], [3.82, 3.96, 29.35], [1.9, 2.67, 29.16], [1.9, 5.16, 29.31], [1.9, 6.6, 27.72], [3.8, 5.42, 27.5], [3.83, 2.95, 27.37], [1.9, 1.28, 38.09], [3.81, 0.04, 38.06], [3.81, 8.03, 38.05], [3.81, 9.54, 36.36], [1.9, 8.2, 36.34], [1.9, 10.87, 36.34], [1.9, 1.28, 34.51], [3.81, 10.95, 34.51], [3.81, 8.12, 34.51], [3.81, 9.53, 32.7], [1.9, 8.2, 32.7], [1.9, 10.87, 32.7], [1.9, 1.22, 30.89], [3.81, 10.9, 30.89], [3.81, 8.23, 30.83], [3.8, 9.68, 28.93], [1.9, 8.38, 29.0], [1.9, 0.0, 29.01], [1.9, 1.72, 27.1], [3.77, 0.23, 27.42], [3.78, 7.89, 27.31]], "relaxed_positions_A": [[7.49, 0.22, 6.71], [3.93, 0.22, 6.71], [1.91, 9.26, 7.02], [3.98, 3.35, 7.16], [7.45, 3.35, 7.16], [1.91, 5.9, 7.87], [0.06, 9.56, 7.68], [3.75, 9.56, 7.68], [1.9, 1.53, 8.05], [5.72, 9.22, 7.55], [7.61, 1.73, 7.94], [3.83, 1.73, 7.94], [5.72, 4.84, 8.15], [3.55, 7.7, 8.5], [0.26, 7.7, 8.5], [5.71, 1.45, 8.51], [0.22, 10.49, 9.22], [3.59, 10.49, 9.23], [0.26, 5.18, 9.41], [3.55, 5.18, 9.41], [5.72, 6.85, 9.86], [3.57, 2.3, 9.91], [0.24, 2.3, 9.91], [5.72, 10.75, 10.48], [7.58, 7.1, 10.39], [3.86, 7.09, 10.39], [5.72, 3.94, 10.51], [1.91, 7.1, 10.68], [0.03, 3.92, 10.87], [3.78, 3.92, 10.87], [1.9, 0.52, 10.79], [4.2, 8.65, 11.43], [7.24, 8.65, 11.43], [1.91, 4.04, 11.44], [7.39, 5.79, 11.85], [4.05, 5.79, 11.86], [7.36, 0.27, 12.23], [4.08, 0.27, 12.23], [1.91, 9.58, 12.66], [4.19, 3.16, 12.67], [7.24, 3.16, 12.67], [1.91, 5.94, 13.24], [0.03, 9.44, 13.24], [3.78, 9.44, 13.24], [1.91, 1.62, 13.27], [5.72, 9.39, 13.63], [7.59, 1.57, 13.66], [3.84, 1.57, 13.66], [5.72, 5.07, 13.67], [3.43, 7.84, 14.23], [0.38, 7.84, 14.23], [5.72, 1.43, 14.24], [0.26, 10.74, 14.68], [3.55, 10.74, 14.68], [0.26, 5.24, 15.03], [3.55, 5.24, 15.03], [5.72, 6.93, 15.47], [3.43, 2.34, 15.47], [0.38, 2.34, 15.47], [5.72, 10.57, 16.04], [7.59, 7.07, 16.04], [3.84, 7.07, 16.04], [5.72, 3.89, 16.07], [1.91, 7.12, 16.44], [0.03, 3.93, 16.47], [3.78, 3.93, 16.47], [1.91, 0.44, 16.47], [4.19, 8.66, 17.04], [7.24, 8.66, 17.04], [1.91, 4.07, 17.05], [7.36, 5.77, 17.48], [4.08, 5.77, 17.48], [7.36, 0.27, 17.84], [4.08, 0.27, 17.84], [1.91, 9.58, 18.27], [4.19, 3.16, 18.28], [7.24, 3.16, 18.28], [1.91, 5.94, 18.85], [0.03, 9.44, 18.85], [3.78, 9.44, 18.85], [1.91, 1.62, 18.88], [5.72, 9.39, 19.24], [7.59, 1.57, 19.27], [3.84, 1.57, 19.27], [5.72, 5.07, 19.27], [3.43, 7.84, 19.84], [0.38, 7.84, 19.84], [5.72, 1.43, 19.85], [0.26, 10.74, 20.28], [3.55, 10.74, 20.28], [0.26, 5.23, 20.64], [3.55, 5.23, 20.64], [5.72, 6.89, 21.07], [3.43, 2.35, 21.08], [0.38, 2.35, 21.08], [5.72, 10.64, 21.68], [7.59, 7.05, 21.63], [3.84, 7.05, 21.63], [5.72, 3.92, 21.72], [1.91, 7.1, 22.04], [0.04, 3.93, 22.09], [3.77, 3.93, 22.09], [1.91, 0.46, 22.11], [4.19, 8.65, 22.59], [7.25, 8.65, 22.59], [1.91, 4.1, 22.67], [7.39, 5.79, 23.13], [4.05, 5.79, 23.13], [7.45, 0.26, 23.47], [3.98, 0.26, 23.47], [1.91, 9.4, 23.86], [4.19, 3.16, 23.87], [7.24, 3.16, 23.87], [1.91, 6.17, 24.47], [-0.0, 9.5, 24.35], [3.82, 9.5, 24.35], [1.91, 1.66, 24.48], [5.72, 9.39, 24.65], [7.63, 1.67, 25.03], [3.81, 1.67, 25.03], [5.72, 4.9, 24.79], [3.53, 8.11, 25.7], [0.28, 8.11, 25.7], [5.72, 1.22, 25.21], [0.32, 10.76, 25.87], [3.49, 10.76, 25.87], [5.72, 6.78, 38.17], [7.62, 5.54, 38.14], [7.62, 2.52, 38.14], [7.62, 4.03, 36.44], [5.72, 2.69, 36.42], [5.72, 5.36, 36.42], [5.71, 6.78, 34.6], [7.62, 5.44, 34.59], [7.62, 2.61, 34.59], [7.62, 4.02, 32.79], [5.72, 2.7, 32.79], [5.72, 5.36, 32.79], [5.72, 6.84, 30.94], [7.62, 5.52, 31.02], [7.62, 2.53, 31.01], [7.62, 4.0, 29.28], [5.72, 2.65, 29.15], [5.72, 5.29, 29.26], [5.72, 6.58, 27.49], [7.63, 5.37, 27.41], [7.63, 2.86, 27.36], [5.72, 1.28, 38.17], [7.62, 0.04, 38.14], [7.62, 8.02, 38.14], [7.62, 9.53, 36.44], [5.72, 8.2, 36.42], [5.72, 10.87, 36.42], [5.71, 1.27, 34.6], [7.62, 10.95, 34.59], [7.62, 8.11, 34.59], [7.62, 9.53, 32.79], [5.72, 8.2, 32.79], [5.72, 10.86, 32.79], [5.72, 1.22, 30.94], [7.62, 10.89, 30.93], [7.62, 8.18, 30.9], [-0.01, 9.57, 28.98], [5.72, 8.22, 29.05], [5.72, 10.94, 29.04], [5.72, 1.55, 27.13], [0.02, 0.17, 27.48], [0.02, 7.89, 27.37], [1.9, 6.78, 38.17], [3.81, 5.54, 38.14], [3.81, 2.52, 38.14], [3.81, 4.03, 36.44], [1.91, 2.69, 36.42], [1.91, 5.36, 36.42], [1.9, 6.78, 34.6], [3.81, 5.44, 34.59], [3.81, 2.61, 34.59], [3.81, 4.02, 32.79], [1.91, 2.7, 32.79], [1.91, 5.36, 32.79], [1.91, 6.85, 30.95], [3.81, 5.52, 31.02], [3.82, 2.53, 31.01], [3.81, 4.0, 29.28], [1.91, 2.69, 29.24], [1.91, 5.27, 29.31], [1.91, 6.54, 27.58], [3.81, 5.37, 27.41], [3.8, 2.86, 27.36], [1.9, 1.28, 38.17], [3.81, 0.04, 38.14], [3.81, 8.02, 38.14], [3.81, 9.53, 36.44], [1.91, 8.2, 36.42], [1.91, 10.87, 36.42], [1.9, 1.27, 34.6], [3.81, 10.95, 34.59], [3.81, 8.11, 34.59], [3.81, 9.53, 32.79], [1.91, 8.2, 32.79], [1.91, 10.86, 32.79], [1.91, 1.22, 30.96], [3.81, 10.89, 30.93], [3.82, 8.18, 30.9], [3.82, 9.57, 28.98], [1.91, 8.23, 29.07], [1.91, -0.08, 29.07], [1.91, 1.55, 27.33], [3.79, 0.17, 27.48], [3.79, 7.89, 27.37]], "largest_force_eV_per_A": 0.047}, "run_times": ["structure search with the learned potential PET-MAD and D3 (210 atoms): 508 s on 16 vCPUs (AMD EPYC).", "r²SCAN+rVV10 potentials and edges of a bulk crystal in our DFT code (36 atoms): 10 s on 16 vCPUs (AMD EPYC).", "HSE06 band edges of a bulk crystal in our DFT code (36 atoms): 20 s on 60 vCPUs (AMD EPYC).", "r²SCAN+rVV10 relaxation of a slab in our DFT code, 3 runs (84 to 210 atoms): 96 to 2,354 s each on 16 vCPUs (AMD EPYC, Intel Xeon).", "r²SCAN+rVV10 single point of a slab in our DFT code (210 atoms): 595 s on 60 vCPUs (Intel Xeon).", "r²SCAN+rVV10 single point of a slab in our DFT code, 2 runs (84 to 126 atoms): 93 to 369 s each on 16 vCPUs (Intel Xeon)."]}